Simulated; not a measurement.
{"formula": "Mn2Rh5SiB2", "space_group": "P4/mbm", "property": "magnetic ground state among collinear orders", "method": {"name": "r²SCAN", "program": "dft", "known_error": "On metals of V to Ni other than oxides and halides in our tests, it told rightly whether a magnet has a net moment or is an antiferromagnet in 82 of 96, made strong magnets' net moments 14% too large on average, and gave moments to 13 of 22 that have no magnetic order. Its competing phases and elements may have used any of our builds. Put on one zero, their energies agreed within 0.13 meV per atom in nine of ten, but about one magnetic run in fifty ended in another state."}, "notes": ["The moments are spins alone, and a site's is that within a sphere whose radius is about 0.4 of its atom's shortest bond.", "Plain r²SCAN's moments in the antiferromagnetic metals that we tested were about right where the measured ones are large, but 1 to 2 μB too high where those are about 2 μB or less. Plain r²SCAN also gives moments, small or large, to many metals that have no magnetic order."], "caution": "Some of these results are doubtful; see the notes after them.", "structure": {"cell": {"a": 9.231, "c": 2.864}, "sites": [["Mn", "4g", 0.1756, 0.6756, 0], ["Rh", "2c", 0, 0.5, 0.5], ["Rh", "8j", 0.0711, 0.2088, 0.5], ["Si", "2a", 0, 0, 0], ["B", "4g", 0.3738, 0.8738, 0]], "relaxed_in": "r²SCAN", "starting_structure": "a guess, made by putting other elements into another crystal's structure, and relaxing or resizing it with learned potentials"}, "values": {"magnetic_order": "antiferromagnetic", "kind_of_order_is_decided_in_this_method": true, "net_moment_μB_per_formula_unit": 0.0, "site_moments_μB": {"Mn": [4.08, -4.08]}, "list_of_orders": [{"order": "the ground state's order (spins opposed in all of the Mn–Mn pairs at 2.88 Å, none at 4.58 Å, none at 4.81 Å and none at 6.80 Å)", "energy_meV_per_magnetic_atom": -72}, {"order": "spins opposed in all of the Mn–Mn pairs at 2.88 Å, none at 4.58 Å, half at 4.81 Å and all at 6.80 Å", "energy_meV_per_magnetic_atom": -36}, {"order": "spins opposed in all of the Mn–Mn pairs at 2.88 Å, all at 4.58 Å, half at 4.81 Å and all at 6.80 Å", "energy_meV_per_magnetic_atom": -24}, {"order": "spins opposed in all of the Mn–Mn pairs at 2.88 Å, all at 4.58 Å, half at 4.81 Å and none at 6.80 Å", "energy_meV_per_magnetic_atom": -23}, {"order": "parallel spins", "energy_meV_per_magnetic_atom": 0}]}, "ground_state": {"method": "r²SCAN", "program": "dft", "energy_above_hull_meV_per_atom": 0}, "notes_on_the_results": {"notes": ["By their coarse meshes of k-points, the list's energies can be several meV off.", "Spins are opposed in all of the Mn–Mn pairs at 2.86 Å. The spins form alternating (001) layers, 2.9 Å apart.", "This is the lowest state found from 12 collinear starts. The list's distances and energies, per Mn, are from rougher runs with fewer k-points, on the structure relaxed from parallel spins. With the two compared states relaxed and with the full k-points, this state lies 74 meV per Mn below parallel spins. The list leaves out further states, from −22 up."]}}